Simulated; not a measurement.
{"series": "Local modes of P_i(0) across hosts", "what_changes": "the host", "about": "These values are gathered from the members' own records, and the series may have further members that aren't given here. A pair of members is compared in the methods that have both. The methods disagree on it if two put it in opposite orders, each by more than any stated margin, and it's otherwise too close to tell if one is within that margin. Signs are counted likewise. A percentage is null where the mean size is within the margin. Agreement between methods doesn't show that they're right.", "quantities": [{"quantity": "the harmonic wavenumber of the highest local vibrational mode of the defect's light atoms and their neighbours, in cm⁻¹", "methods_and_checks": ["Plane-wave PAW DFT in VASP, by finite displacements, in cells of 64 to 224 sites. Each method relaxes the defect itself, on one fixed lattice. A mode counts as local only outside the host's phonon bands, so a defect with none may still vibrate faster than one whose mode lies in a gap between them. Another method's value is for the mode that is highest in r²SCAN, though it may not be that method's own highest. It's r²SCAN's value times their ratio, which may be from a smaller cell or fewer k-points. A small v is a vacancy. For modes of heavier atoms, r²SCAN passed a check against 45 measured lines in semiconductors, with none in an oxide. It found no mode for one. Its harmonic values of the rest were 2.0% off on average and 9% at worst, and its changes between defects in one host were 8% off, with the right sign in 269 of the 270 that were over 3%. HSE06 was about 2% off, and PBEsol and RPBE 3 to 4% too low."], "members": [{"member": "zinc-blende GaP", "note": "In r²SCAN it lies 42% above the host's phonon bands. The light atom with the largest share is P (51%), which is nearest to P at 2.10 Å and Ga at 2.22 Å.", "r²SCAN": 565.0, "HSE06": 568.0, "PBEsol": 519.0, "RPBE": 530.0}, {"member": "zinc-blende InP", "note": "In r²SCAN it lies 54% above the host's phonon bands. The light atom with the largest share is P (50%), which is nearest to P at 2.13 Å and In at 2.44 Å.", "r²SCAN": 527.0, "HSE06": 529.0, "PBEsol": 484.0, "RPBE": 494.0}], "agreement": {"margin": 10.0, "all methods": {"on_each_member's_sign": {"agree": 2, "disagree": 0}, "on_each_pair's_order": {"agree": 1, "disagree": 0}}, "HSE06 against r²SCAN": {"on_each_member's_sign": {"agree": 2, "disagree": 0}, "on_each_pair's_order": {"agree": 1, "disagree": 0}, "mean_difference": 2.5, "mean_absolute_difference_as_percent_of_the_mean_size": 0.5, "mean_absolute_difference_in_changes_between_members_as_percent_of_their_mean_size": 2.6}, "PBEsol against r²SCAN": {"on_each_member's_sign": {"agree": 2, "disagree": 0}, "on_each_pair's_order": {"agree": 1, "disagree": 0}, "mean_difference": -44.5, "mean_absolute_difference_as_percent_of_the_mean_size": 8.2, "mean_absolute_difference_in_changes_between_members_as_percent_of_their_mean_size": 7.9}, "RPBE against r²SCAN": {"on_each_member's_sign": {"agree": 2, "disagree": 0}, "on_each_pair's_order": {"agree": 1, "disagree": 0}, "mean_difference": -34.0, "mean_absolute_difference_as_percent_of_the_mean_size": 6.2, "mean_absolute_difference_in_changes_between_members_as_percent_of_their_mean_size": 5.3}}}]}